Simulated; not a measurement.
{"reaction": "Ir(acac)(CO)2 + CH3CH2I → Ir(C2H5)(acac)I(CO)2", "what": "Oxidative addition in the gas: the metal inserts into the C–I bond of CH3CH2I.", "abbreviations": {"acac": "acetylacetonate, C5H7O2"}, "about": "One reaction of two uncharged molecules in the gas. The first is a precursor for atomic layer or chemical vapour deposition, a fragment of one or the product of its earlier exchanges, and the other a co-reactant, etchant, by-product or radical that it may meet. Such reactions run where doses overlap, and are only analogues of those on a surface. The reaction was listed by rule, so the same pair may react faster in another way, and its molecules may never have been made. Each is taken as a monomer, though some, such as BH3 and many of Al's, dimerise. Formulas show which atoms are joined, and no multiple bonds.", "method": {"program": "PySCF 2.15.1, in Gaussian basis sets with density fitting. Elements beyond Kr have scalar-relativistic core potentials, and lighter ones no relativity.", "search": "The learned potential OrbMol-v2 searched each molecule's shapes, conformers and spins. It sought the path from random guesses with the bonds half made, and by drawing the free molecules together, and followed each saddle down on both sides. Isomers of one complex are taken to interconvert freely.", "structures": "The lowest few forms of each molecule and the lowest path's saddles were relaxed in ωB97X-D3(BJ), in def2-TZVP with def2-SVP on C and H. So were that path's intermediates, and the reactants' complex and the deepest one where the potential binds them by over 34 kJ/mol, in one whole spin. That functional also gave the harmonic vibrations (by finite differences), the dipoles, the Mayer bond orders and the Hirshfeld charges, whose free atoms are spherical, spin-restricted Hartree–Fock ones.", "energies": "Single points on those structures in def2-TZVPD, with no counterpoise correction. ωB97M-V is the main method, and each molecule has the spin that is lowest in it. Open shells are unrestricted, and so is a singlet saddle, pair's complex or molecule with a partly filled d shell, where ωB97X-D3(BJ) finds that lower. Those states were tested for stability only in that functional, from which the others start. The d⁰ molecules of Cr, Ru and Os were tested too, unless a doubt says otherwise, but are taken as open shells only where all four functionals prefer that by 8 kJ/mol or more, since exact exchange favours it. Other singlet molecules are restricted and untested. r²SCAN has no exact exchange, and usually puts barriers too low. Spin–orbit coupling is left out, but for the levels of free O, OH and halogen atoms, which are from separate first-order PBE0 runs in our DFT code.", "thermal_terms": "Ideal gases at 1 bar, of rigid rotors with unscaled harmonic vibrations, each in one conformer. The entropy of modes under about 100 cm⁻¹ is damped by Grimme's formula. All the methods share these terms.", "rates": "Transition-state theory from the free reactants over each saddle, with Eckart's tunnelling. That is in series with their meeting, as hard spheres 5 Å across, and with the products' parting, by detailed balance with such a meeting (or for a single product, with its falling apart at kT/h). They're forward rates, in the limit of high pressure, with any complex in a steady state. An error of 10 kJ/mol changes one eightfold at 300 °C. The shared entropies' error can be tenfold too, and isn't in the spread."}, "known_errors": ["Against measurements on small molecules, ωB97M-V missed three of our five marks. Its reaction enthalpies are off by 7 kJ/mol on average (8%) in 27 cases with no transition metal, which passed, and by 20 (24%) in 14 with one, which missed. Its 16 rates of abstraction are off threefold on average, which passed. Its 12 other rates are off twentyfold, and their changes between like cases by 106%, which missed. The worst are its only two of transition metals: Ti(NMe2)4 with NH3 is ten million times too slow, for no known reason, and Fe(CO)4 with H2, which changes spin, 20,000 times too fast. Its 20 activation energies are off by 7 kJ/mol (42%), which missed. In that order CCSD(T), which lacks that Ti case, is off by 6%, 16%, elevenfold, eightfold and 21%. Four more cases have no calculated rate. Nearly all the rates are of silanes and germanes, and none is of Mo, W, Ru, Rh or Ir, nor of an exchange between centres, a silylation, an addition to an oxo or a transfer of O.", "In 47 random cases with a rate, most of them small, a separate search from other random starts gave one over ten times higher in 1 (2%), by 300,000 times, and over ten times lower in 2.", "DFT refines only the potential's lowest saddle for a stage, unless that fails. "], "molecules": {"Ir(acac)(CO)2": {"spin": "singlet", "charges_e": ["Ir +0.09"], "dipole_D": 4.24, "symmetry_number": 2}, "CH3CH2I": {"spin": "singlet", "reacting_bonds": ["C–I 2.13 Å, order 1.03"], "charges_e": ["C -0.08"], "dipole_D": 1.91, "symmetry_number": 1}, "Ir(C2H5)(acac)I(CO)2": {"spin": "singlet", "reacting_bonds": ["Ir–C 2.10 Å, order 0.82", "Ir–I 2.73 Å, order 0.65"], "charges_e": ["Ir +0.27"], "dipole_D": 5.03, "symmetry_number": 1}}, "the_parted_bond_in_the_product": "C–I 4.82 Å, order 0.16", "reaction_enthalpy_at_298_K_kJ_mol": {"ωB97M-V": -75.2, "PW6B95-D3(BJ)": -60.9, "PBE0-D3(BJ)": -70.8, "r²SCAN-D4": -76.3, "range": "15.4 kJ/mol, 22% of their mean size", "signs": "agree"}, "of_which_zero_point_kJ_mol": 3.9, "reaction_entropy_at_298_K_J_mol_K": -183.4, "ωB97M-V_reaction_free_energy_at_1_bar_kJ_mol": {"100 °C": -5.8, "200 °C": 13.8, "300 °C": 33.3, "400 °C": 52.7}, "paths": [{"whole_spin": "singlet", "tries": 176, "path": "The lowest found. A lower one may exist.", "stages": [{"saddle_between": "the reactants' complex and the product, by descents in DFT", "imaginary_mode_cm-1": "439i", "enthalpy_over_the_free_reactants_at_298_K_kJ_mol": {"ωB97M-V": 172.7, "PW6B95-D3(BJ)": 164.9, "PBE0-D3(BJ)": 163.5, "r²SCAN-D4": 150.3, "range": "22.4 kJ/mol, 14% of their mean size", "signs": "agree"}, "of_which_zero_point_kJ_mol": -3.9, "entropy_at_298_K_J_mol_K": -165.0, "parting": ["C–I 2.55 Å, order 0.64"], "forming": ["Ir–C 2.67 Å, order 0.32", "Ir–I 2.72 Å, order 0.52"], "charge_on_the_first_reactants_atoms_e": -0.08, "structure_Å": "Ir 0.00 0.00 0.00; C 1.36 -4.26 0.77; H 0.45 -4.82 0.50; H 2.05 -4.31 -0.09; H 1.81 -4.72 1.65; C 0.96 -2.81 1.00; O 0.75 -2.13 -0.03; C 0.82 -2.37 2.35; H 1.02 -3.10 3.13; C 0.47 -1.09 2.78; C 0.40 -0.80 4.26; H 1.09 0.02 4.49; H -0.61 -0.47 4.51; H 0.66 -1.68 4.87; O 0.19 -0.07 2.05; C -0.26 0.11 -1.83; O -0.44 0.16 -2.96; C 1.09 1.50 -0.03; O 1.75 2.45 -0.03; C -2.55 2.09 -0.40; H -3.07 1.54 -1.20; H -1.64 2.54 -0.83; H -3.23 2.89 -0.06; C -2.25 1.21 0.78; H -3.14 0.94 1.35; H -1.46 1.54 1.46; I -2.39 -1.28 0.24"}]}], "rates": {"°C": [100, 200, 300, 400], "log10_rate_constant_cm3_per_molecule_and_s": {"ωB97M-V": [-39.3, -34.2, -30.8, -28.4], "PW6B95-D3(BJ)": [-38.2, -33.3, -30.1, -27.8], "PBE0-D3(BJ)": [-38.0, -33.2, -30.0, -27.7], "r²SCAN-D4": [-36.2, -31.7, -28.8, -26.7], "range": [3.1, 2.5, 2.0, 1.7]}, "ωB97M-V_log10_chance_per_collision": [-29.6, -24.6, -21.2, -18.9], "ωB97M-V_limited_at_300_°C_by": "a saddle", "ωB97M-V_tunnelling_factor_at_the_highest_saddle": [1.1, 1.1, 1.1, 1.0]}, "doubts": ["A single product has to lose its energy in collisions, so at a reactor's low pressure the rate can be far lower, or the product may fall apart in another way.", "Only side-on paths were sought, and none by attack on the carbon's back or by radicals.", "Some of these results are doubtful; see the notes after them."], "notes_on_the_results": {"doubts": ["The product's values are for its lowest isomer, whose new ligands are 173° apart. The path may end in a higher isomer that has them side by side, and no way between the two was sought."]}, "run_times": ["search over shapes, conformers and spins, with the learned potential OrbMol-v2, 2 runs (8 to 19 atoms): 19 to 107 s each on 4 vCPUs (AMD EPYC).", "ωB97X-D3(BJ) relaxations and vibrations, and single points in four functionals, in PySCF, 2 runs (19 to 27 atoms): 1,615 to 8,489 s each on 16 vCPUs (AMD EPYC).", "ωB97X-D3(BJ) relaxations and vibrations, and single points in four functionals, in PySCF (8 atoms): 100 s on 4 vCPUs (AMD EPYC).", "search over shapes, conformers and spins, with the learned potential OrbMol-v2 (27 atoms): 121 s on 16 vCPUs (Intel Xeon).", "search for a reaction's path, with the learned potential OrbMol-v2, 2 runs (27 atoms): 1,489 to 1,519 s each on 16 vCPUs (AMD EPYC).", "ωB97X-D3(BJ) saddle search and vibrations, and single points in four functionals, in PySCF (27 atoms): 7,670 s on 16 vCPUs (AMD EPYC)."]}